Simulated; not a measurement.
{"material": "F-43m ZnTe(110) on Fm-3m LiCl(100)", "family": "junctions of semiconductors and insulators", "design": {"substrate": "LiCl", "film": "ZnTe", "fit": 1}, "method": "One abrupt interface between two stoichiometric slabs in vacuum, at 0 K, with the film strained to the substrate. Indices are on the axes of each space group's standard setting. Each crystal was relaxed beforehand in r²SCAN+rVV10 in VASP. The learned potential PET-MAD ranked its faces and endings, and with D3 chose the arrangement, and but for magnetic metals and some other magnets set the film's thinning and inner displacements and each slab's far face, which DFT holds as they are. r²SCAN+rVV10 in our DFT code (PAW, 480 eV, dipole correction) relaxed up to 6 Å on each side of the interface, and the same atoms of each slab alone, for up to three pairs of endings. The values are those of the pair with the highest work of separation less the cost of its two cuts, which is the potential's less what the bare slabs gain in DFT. Band edges are those of the unstrained bulk crystals in HSE06, plus any spin–orbit shift from r²SCAN in VASP, lined up by the atoms' potentials in each slab's middle, and followed to the interface along any field there.", "check_against_measurements": {"summary": "The valence offsets were compared with published measurements on 103 pairs, whatever face was measured, and the conduction offsets on 40, many of them derived from measured gaps. They were 0.91 and 0.93 eV off (root mean square). Half of the valence offsets were within 0.38 eV, but 19 missed by over 1 eV, and the worst by 3.9 eV. Sorted afterwards, those with a face that is said to be made neutral by a partly filled plane, or with a warning of a field, did no better than predicting no change, and those with a gap of over 6 eV were about 1.2 eV off. The work and the dipole are unchecked. About a fifth of the library was added after this comparison: most of its magnets, ordered alloys and semimetals, every crystal of over 24 atoms, and those with Pr, Nd or a noble gas.", "properties": {"valence offset": {"bar": "missed, with a mean error in a change of 0.92 eV, against a bar of 0.35 and 1.76 for predicting no change", "least_change_taken_as_resolved": "0.95 eV"}, "conduction offset": {"bar": "missed, with a mean error in a change of 0.70 eV, against a bar of 0.35 and 1.42 for predicting no change", "least_change_taken_as_resolved": "0.95 eV"}}}, "known_limit": "Our DFT code often warns that a k-mesh, which is shifted off Γ, lacks the crystal's symmetry. For 107 bulk crystals with that warning, the HSE06 gaps were within 0.1 eV of VASP's. Its effect on the slabs is untested.", "warnings": ["Nothing tests how far the two crystals would react in time, or whether this interface could be grown. Other faces, endings or oxygen contents can give very different values."], "substrate": {"formula": "LiCl", "space_group": "Fm-3m", "lattice_lengths_A": [5.083, 5.083, 5.083], "face": "(100)", "cells_in_the_ending": 1, "outer_planes_before_relaxing": "LiCl, LiCl at 2.5 Å", "on_the_relaxed_bare_face": "each element's outermost atom lies at a depth of 0.0 Å for Cl and 0.2 Å for Li", "hse06_gap_eV": 7.89, "r2scan_rvv10_gap_without_spin_orbit_coupling_eV": 7.33, "spin_orbit_coupling_included": false, "bare_ionisation_energy_eV": 7.86, "bare_electron_affinity_eV": -0.04}, "film": {"formula": "ZnTe", "space_group": "F-43m", "lattice_lengths_A": [6.085, 6.085, 6.085], "face": "(110)", "cells_in_the_ending": 1, "outer_planes_before_relaxing": "ZnTe, ZnTe at 2.2 Å", "on_the_relaxed_bare_face": "each element's outermost atom lies at a depth of 0.0 Å for Te and 0.7 Å for Zn", "note": "The lattice lengths are the unstrained crystal's, and the bare levels the strained film's.", "hse06_gap_eV": 2.03, "r2scan_rvv10_gap_without_spin_orbit_coupling_eV": 1.83, "spin_orbit_coupling_included": true, "bare_ionisation_energy_eV": 5.36, "bare_electron_affinity_eV": 3.32}, "fit": "3 cells of ZnTe(110) on 6 of LiCl(100), with [1-1-2] along [011], in 77.5 Å² and 150 atoms; the film is strained by +2.3% and −3.6% in the plane and +0.8% along its normal", "values": {"valence_offset_eV": 2.44, "conduction_offset_eV": -3.42, "work_of_separation_J_per_m2": 0.18, "shortest_distance_across_A": 3.29, "interface_dipole_eV": -0.06, "alignment": "straddling (type I), with the lower conduction edge in ZnTe and the higher valence edge in ZnTe"}, "standard_errors": {}, "definitions": {"valence_offset_eV": "The film's valence edge less the substrate's.", "conduction_offset_eV": "The film's conduction edge less the substrate's.", "work_of_separation_J_per_m2": "The energy to part the interface into two relaxed slabs, with the film still strained.", "shortest_distance_across_A": "The shortest distance between an atom of the substrate and one of the film.", "interface_dipole_eV": "How far joining raises the film's levels against the substrate's, from where a common vacuum level puts them."}, "search": ["the learned potential PET-MAD, with D3's dispersion, relaxed 32 placings, and has a work of separation of 0.20 J/m² for this one", "LiCl ends, before relaxing and in one cell of its face, in LiCl, LiCl at 2.5 Å", "ZnTe ends, before relaxing and in one cell of its face, in ZnTe, ZnTe at 2.2 Å"], "other_endings": [], "bonding": "shortest distance across 3.29 Å (Te–Li, the film's atom first); contacts within 1.17 times their covalent radii and 0.7 Å of both atoms' shortest: none", "structure": {"cell_A": [[7.188, 0.0, 0.0], [0.0, 10.782, 0.0], [0.0, 0.0, 51.84]], "symbols": "Li Cl Li Cl Li Cl Li Cl Li Cl Li Cl Li Cl Li Cl Li Cl Li Cl Li Cl Li Cl Li Cl Li Cl Li Cl Li Cl Li Cl Li Cl Li Cl Li Cl Li Cl Li Cl Li Cl Li Cl Li Cl Li Cl Li Cl Li Cl Li Cl Li Cl Li Cl Li Cl Li Cl Li Cl Li Cl Li Cl Li Cl Li Cl Li Cl Li Cl Li Cl Li Cl Li Cl Li Cl Li Cl Li Cl Li Cl Li Cl Zn Te Zn Te Zn Te Zn Te Zn Te Zn Te Zn Te Zn Te Zn Te Zn Te Zn Te Zn Te Zn Te Zn Te Zn Te Zn Te Zn Te Zn Te Zn Te Zn Te Zn Te Zn Te Zn Te Zn Te Zn Te Zn Te Zn Te", "substrate_atoms": 96, "positions_from_the_learned_potential_A": [[1.8, 1.8, 6.72], [0.0, 10.78, 6.54], [0.01, 0.01, 9.09], [1.8, 1.79, 9.15], [1.8, 1.8, 11.67], [0.0, 0.0, 11.67], [0.0, 0.0, 14.21], [1.8, 1.8, 14.21], [1.8, 1.8, 16.75], [0.0, 0.0, 16.75], [0.0, 0.0, 19.29], [1.8, 1.8, 19.29], [1.8, 1.81, 21.87], [0.0, 0.01, 21.81], [0.01, 0.0, 24.2], [1.82, 1.79, 24.45], [1.8, 5.39, 6.72], [0.0, 3.59, 6.54], [0.01, 3.6, 9.09], [1.8, 5.39, 9.15], [1.8, 5.39, 11.67], [-0.0, 3.59, 11.67], [-0.0, 3.59, 14.21], [1.8, 5.39, 14.21], [1.8, 5.39, 16.75], [-0.0, 3.59, 16.75], [-0.0, 3.59, 19.29], [1.8, 5.39, 19.29], [1.79, 5.39, 21.86], [0.0, 3.6, 21.83], [7.18, 3.63, 24.31], [1.8, 5.39, 24.37], [1.8, 8.99, 6.72], [0.0, 7.19, 6.54], [0.01, 7.19, 9.09], [1.8, 8.98, 9.15], [1.8, 8.98, 11.67], [-0.0, 7.19, 11.67], [-0.0, 7.19, 14.21], [1.8, 8.98, 14.21], [1.8, 8.98, 16.75], [-0.0, 7.19, 16.75], [-0.0, 7.19, 19.29], [1.8, 8.98, 19.29], [1.8, 9.0, 21.88], [7.19, 7.19, 21.82], [0.02, 7.19, 24.23], [1.78, 9.02, 24.41], [5.39, 1.8, 6.72], [3.6, 10.78, 6.54], [3.6, 0.01, 9.09], [5.39, 1.79, 9.15], [5.39, 1.8, 11.67], [3.59, -0.0, 11.67], [3.59, -0.0, 14.21], [5.39, 1.8, 14.21], [5.39, 1.8, 16.75], [3.59, -0.0, 16.75], [3.59, -0.0, 19.29], [5.39, 1.8, 19.29], [5.4, 1.81, 21.86], [3.59, 0.0, 21.83], [3.61, 0.02, 24.26], [5.4, 1.82, 24.37], [5.39, 5.39, 6.72], [3.6, 3.59, 6.54], [3.6, 3.6, 9.09], [5.39, 5.39, 9.15], [5.39, 5.39, 11.67], [3.59, 3.59, 11.67], [3.59, 3.59, 14.21], [5.39, 5.39, 14.21], [5.39, 5.39, 16.75], [3.59, 3.59, 16.75], [3.59, 3.59, 19.29], [5.39, 5.39, 19.29], [5.39, 5.4, 21.9], [3.6, 3.6, 21.81], [3.62, 3.58, 24.2], [5.37, 5.4, 24.46], [5.39, 8.99, 6.72], [3.6, 7.19, 6.54], [3.6, 7.19, 9.09], [5.39, 8.98, 9.15], [5.39, 8.98, 11.67], [3.59, 7.19, 11.67], [3.59, 7.19, 14.21], [5.39, 8.98, 14.21], [5.39, 8.98, 16.75], [3.59, 7.19, 16.75], [3.59, 7.19, 19.29], [5.39, 8.98, 19.29], [5.38, 8.98, 21.86], [3.59, 7.19, 21.82], [3.57, 7.2, 24.26], [5.4, 8.96, 24.4], [0.2, 1.1, 44.56], [5.19, 10.75, 45.3], [4.18, 0.79, 43.01], [1.74, 10.64, 42.9], [5.35, 8.0, 40.74], [5.31, 10.65, 40.78], [4.16, 0.8, 38.6], [1.73, 10.64, 38.6], [0.57, 0.8, 36.43], [5.32, 10.64, 36.43], [4.16, 0.8, 34.26], [1.73, 10.64, 34.26], [0.55, 0.81, 32.11], [5.31, 10.65, 32.09], [4.17, 0.79, 29.88], [1.72, 10.64, 29.95], [0.19, 1.07, 28.25], [5.17, 10.72, 27.62], [2.59, 4.69, 44.56], [0.4, 3.56, 45.3], [6.57, 4.38, 43.01], [4.13, 3.45, 42.9], [0.56, 0.81, 40.74], [0.52, 3.46, 40.78], [6.56, 4.4, 38.6], [4.12, 3.46, 38.6], [2.96, 4.4, 36.43], [0.53, 3.46, 36.43], [6.56, 4.4, 34.26], [4.12, 3.46, 34.26], [2.95, 4.41, 32.12], [0.51, 3.47, 32.08], [6.57, 4.38, 29.84], [4.12, 3.45, 29.98], [2.6, 4.66, 28.27], [0.4, 3.54, 27.58], [4.99, 8.28, 44.56], [2.8, 7.16, 45.3], [1.78, 7.98, 43.01], [6.53, 7.05, 42.9], [2.96, 4.4, 40.74], [2.91, 7.06, 40.78], [1.77, 7.99, 38.6], [6.52, 7.05, 38.6], [5.36, 7.99, 36.43], [2.93, 7.05, 36.43], [1.77, 7.99, 34.26], [6.52, 7.05, 34.26], [5.35, 7.99, 32.11], [2.91, 7.07, 32.08], [1.79, 7.98, 29.85], [6.53, 7.04, 29.96], [4.99, 8.25, 28.28], [2.81, 7.12, 27.59]], "relaxed_positions_A": [[1.8, 1.8, 6.72], [0.0, 10.78, 6.54], [0.01, 0.01, 9.09], [1.8, 1.79, 9.15], [1.8, 1.8, 11.67], [0.0, 0.0, 11.67], [0.0, 0.0, 14.21], [1.8, 1.8, 14.21], [1.8, 1.8, 16.75], [0.0, 0.0, 16.75], [0.0, 0.0, 19.29], [1.8, 1.8, 19.29], [1.8, 1.8, 21.88], [0.0, 0.0, 21.81], [0.0, 0.0, 24.22], [1.82, 1.78, 24.44], [1.8, 5.39, 6.72], [0.0, 3.59, 6.54], [0.01, 3.6, 9.09], [1.8, 5.39, 9.15], [1.8, 5.39, 11.67], [0.0, 3.59, 11.67], [0.0, 3.59, 14.21], [1.8, 5.39, 14.21], [1.8, 5.39, 16.75], [0.0, 3.59, 16.75], [0.0, 3.59, 19.29], [1.8, 5.39, 19.29], [1.79, 5.39, 21.86], [0.0, 3.6, 21.83], [7.18, 3.62, 24.32], [1.8, 5.38, 24.36], [1.8, 8.99, 6.72], [0.0, 7.19, 6.54], [0.01, 7.19, 9.09], [1.8, 8.98, 9.15], [1.8, 8.98, 11.67], [0.0, 7.19, 11.67], [0.0, 7.19, 14.21], [1.8, 8.98, 14.21], [1.8, 8.98, 16.75], [0.0, 7.19, 16.75], [0.0, 7.19, 19.29], [1.8, 8.98, 19.29], [1.8, 8.99, 21.87], [7.19, 7.19, 21.81], [0.01, 7.18, 24.24], [1.78, 9.02, 24.39], [5.39, 1.8, 6.72], [3.6, 10.78, 6.54], [3.6, 0.01, 9.09], [5.39, 1.79, 9.15], [5.39, 1.8, 11.67], [3.59, 0.0, 11.67], [3.59, 0.0, 14.21], [5.39, 1.8, 14.21], [5.39, 1.8, 16.75], [3.59, 0.0, 16.75], [3.59, 0.0, 19.29], [5.39, 1.8, 19.29], [5.4, 1.81, 21.86], [3.6, 0.0, 21.82], [3.61, 0.01, 24.28], [5.41, 1.82, 24.36], [5.39, 5.39, 6.72], [3.6, 3.59, 6.54], [3.6, 3.6, 9.09], [5.39, 5.39, 9.15], [5.39, 5.39, 11.67], [3.59, 3.59, 11.67], [3.59, 3.59, 14.21], [5.39, 5.39, 14.21], [5.39, 5.39, 16.75], [3.59, 3.59, 16.75], [3.59, 3.59, 19.29], [5.39, 5.39, 19.29], [5.39, 5.4, 21.89], [3.6, 3.6, 21.81], [3.61, 3.59, 24.21], [5.37, 5.4, 24.45], [5.39, 8.99, 6.72], [3.6, 7.19, 6.54], [3.6, 7.19, 9.09], [5.39, 8.98, 9.15], [5.39, 8.98, 11.67], [3.59, 7.19, 11.67], [3.59, 7.19, 14.21], [5.39, 8.98, 14.21], [5.39, 8.98, 16.75], [3.59, 7.19, 16.75], [3.59, 7.19, 19.29], [5.39, 8.98, 19.29], [5.38, 8.98, 21.86], [3.59, 7.19, 21.82], [3.57, 7.19, 24.28], [5.4, 8.96, 24.39], [0.19, 1.1, 44.58], [5.18, 10.75, 45.32], [4.17, 0.79, 43.03], [1.73, 10.64, 42.92], [5.35, 8.0, 40.76], [5.3, 10.65, 40.8], [4.15, 0.8, 38.62], [1.72, 10.65, 38.62], [0.56, 0.8, 36.45], [5.31, 10.65, 36.45], [4.15, 0.8, 34.28], [1.72, 10.65, 34.28], [0.55, 0.81, 32.14], [5.3, 10.65, 32.11], [4.18, 0.79, 29.89], [1.72, 10.64, 29.97], [0.2, 1.07, 28.28], [5.17, 10.73, 27.62], [2.59, 4.69, 44.58], [0.39, 3.56, 45.32], [6.57, 4.38, 43.03], [4.12, 3.45, 42.92], [0.55, 0.81, 40.76], [0.51, 3.47, 40.8], [6.55, 4.4, 38.62], [4.12, 3.46, 38.62], [2.96, 4.4, 36.45], [0.52, 3.46, 36.45], [6.55, 4.4, 34.28], [4.12, 3.46, 34.28], [2.95, 4.41, 32.14], [0.51, 3.47, 32.09], [6.57, 4.38, 29.85], [4.12, 3.45, 29.99], [2.61, 4.65, 28.29], [0.4, 3.54, 27.59], [4.98, 8.29, 44.58], [2.79, 7.16, 45.32], [1.78, 7.98, 43.03], [6.52, 7.05, 42.92], [2.95, 4.4, 40.76], [2.91, 7.06, 40.8], [1.76, 7.99, 38.62], [6.51, 7.05, 38.62], [5.35, 7.99, 36.45], [2.92, 7.05, 36.45], [1.76, 7.99, 34.28], [6.51, 7.05, 34.28], [5.35, 8.0, 32.14], [2.91, 7.07, 32.09], [1.79, 7.98, 29.86], [6.54, 7.04, 29.98], [5.01, 8.25, 28.31], [2.81, 7.12, 27.6]], "largest_force_eV_per_A": 0.021}, "run_times": ["structure search with the learned potential PET-MAD and D3 (150 atoms): 154 s on 16 vCPUs (AMD EPYC).", "r²SCAN+rVV10 potentials and edges of a bulk crystal in our DFT code, 2 runs (2 atoms): 4 to 7 s each on 16 vCPUs (AMD EPYC).", "HSE06 band edges of a bulk crystal in our DFT code, 2 runs (2 atoms): 4 to 26 s each on 16 vCPUs (AMD EPYC, Intel Xeon).", "r²SCAN+rVV10 relaxation of a slab in our DFT code, 3 runs (54 to 150 atoms): 31 to 285 s each on 16 vCPUs (Intel Xeon).", "r²SCAN+rVV10 single point of a slab in our DFT code, 3 runs (54 to 150 atoms): 34 to 221 s each on 16 vCPUs (Intel Xeon)."]}